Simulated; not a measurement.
{"formula": "Ba3TiIr2O9", "space_group": "P6_3/mmc", "property": "Bader charges", "method": {"name": "r²SCAN, with Bader's analysis of the density", "program": "our DFT code", "known_error": "In our tests on over 100 crystals, our DFT code's and VASP's mean charges of an element differed by 0.01 e in the median, and by about 0.3 e at most, in perchlorates, where our DFT code's match a calculation with all the electrons."}, "notes": ["Sites are numbered by element in the order of the structure's list, and are given only where an element's atoms differ by 0.05 e or more.", "A Bader charge is not an oxidation state: in a salt it's usually smaller, and in an alloy it also counts how the atoms share the space.", "Our own script averages the atoms' charges, and gives any maximum of the density on a bond between two like atoms of a non-metal or metalloid to those atoms.", "Electrons between the atoms, as in an electride, count as an atom's unless the density has a maximum there.", "The values leave out spin–orbit coupling.", "The remaining notes are on the crystal's structure and ground state.", "Without a U, r²SCAN can turn an insulating oxide or halide with moments into a metal.", "The magnetic orders were compared without spin–orbit coupling, which is strong on Ir, and can change which is lowest.", "r²SCAN can give a metal moments that are too large, or that the real one lacks, and can choose the wrong order."], "caution": "The crystal's structure or ground state is in some doubt; see the notes after the results.", "structure": {"cell": {"a": 5.711, "c": 14.235}, "sites": [["Ba", "2b", 0, 0, 0.25], ["Ba", "4f", "1/3", "2/3", 0.0892], ["Ti", "2a", 0, 0, 0], ["Ir", "4f", "1/3", "2/3", 0.6569], ["O", "6h", 0.5125, 0.025, 0.25], ["O", "12k", 0.1642, 0.3284, 0.5785]], "relaxed_in": "r²SCAN", "starting_structure": "a guess, made by putting other elements into another crystal's structure, and relaxing or resizing it with learned potentials"}, "values": {"mean_charges_e": {"Ba": 1.61, "Ti": 2.29, "Ir": 1.69, "O": -1.17}, "charges_of_unlike_sites_e": {"O1": -1.08, "O2": -1.21}, "mean_basin_volumes_Å3": {"Ba": 21.3, "Ti": 7.0, "Ir": 11.8, "O": 11.9}}, "ground_state": {"method": "r²SCAN", "program": "our DFT code", "energy_above_hull_meV_per_atom": 0, "magnetic_order": "ferromagnetic"}, "notes_on_the_results": {"notes": ["The remaining notes are on the crystal's structure and ground state.", "The Ir ions lie on a symmetry axis and, by a rough count from the net moment, may have their d level partly filled, and no run started from a Jahn–Teller distortion that alternates from ion to ion. So r²SCAN could have missed a gap that needs such a distortion, or an order of the orbitals or charges.", "The ground state's Fermi level lies about 0.5 eV below a gap of about 1.6 eV, with 4 holes between them for every 30 atoms.", "Spin–orbit coupling takes the ground state's largest spin moment from 0.48 to 0.29 μB."]}, "run_times": {"this_property": ["Our DFT code, r²SCAN single point with Bader charges (30 atoms, 324 k-points, spin-polarised): 57 s on 16 vCPUs (AMD EPYC)."]}}